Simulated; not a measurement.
{"material": "Fm-3m GeTe(100) on Fm-3m CrN(100)", "family": "junctions of semiconductors and insulators", "design": {"substrate": "CrN", "film": "GeTe Fm-3m", "fit": 1}, "method": "One abrupt interface between two stoichiometric slabs in vacuum, at 0 K, with the film strained to the substrate. Indices are on the axes of each space group's standard setting. Each crystal was relaxed beforehand in r²SCAN+rVV10 in VASP. The learned potential PET-MAD ranked its faces and endings, and with D3 chose the arrangement, and but for magnetic metals and some other magnets set the film's thinning and inner displacements and each slab's far face, which DFT holds as they are. r²SCAN+rVV10 in our DFT code (PAW, 480 eV, dipole correction) relaxed up to 6 Å on each side of the interface, and the same atoms of each slab alone, for up to three pairs of endings. The values are those of the pair with the highest work of separation less the cost of its two cuts, which is the potential's less what the bare slabs gain in DFT. Band edges are those of the unstrained bulk crystals in HSE06, plus any spin–orbit shift from r²SCAN in VASP, lined up by the atoms' potentials in each slab's middle, and followed to the interface along any field there.", "check_against_measurements": {"summary": "The valence offsets were compared with published measurements on 103 pairs, whatever face was measured, and the conduction offsets on 40, many of them derived from measured gaps. They were 0.91 and 0.93 eV off (root mean square). Half of the valence offsets were within 0.38 eV, but 19 missed by over 1 eV, and the worst by 3.9 eV. Sorted afterwards, those with a face that is said to be made neutral by a partly filled plane, or with a warning of a field, did no better than predicting no change, and those with a gap of over 6 eV were about 1.2 eV off. The work and the dipole are unchecked. About a fifth of the library was added after this comparison: most of its magnets, ordered alloys and semimetals, every crystal of over 24 atoms, and those with Pr, Nd or a noble gas.", "properties": {"valence offset": {"bar": "missed, with a mean error in a change of 0.92 eV, against a bar of 0.35 and 1.76 for predicting no change", "least_change_taken_as_resolved": "0.95 eV"}, "conduction offset": {"bar": "missed, with a mean error in a change of 0.70 eV, against a bar of 0.35 and 1.42 for predicting no change", "least_change_taken_as_resolved": "0.95 eV"}}}, "known_limit": "Our DFT code often warns that a k-mesh, which is shifted off Γ, lacks the crystal's symmetry. For 107 bulk crystals with that warning, the HSE06 gaps were within 0.1 eV of VASP's. Its effect on the slabs is untested.", "warnings": ["Spin–orbit coupling may close or invert GeTe's gap, which these edges don't allow for, so they may be out by a few tenths of an eV.", "Real CrN has another antiferromagnetic order than this one.", "HSE06 can miss a magnet's gap by over 1 eV. It makes those of iron(III)'s and chromium(III)'s oxides too wide, and those of manganese(II)'s compounds too narrow.", "Nothing tests how far the two crystals would react in time, or whether this interface could be grown. Other faces, endings or oxygen contents can give very different values."], "caution": "Some of these results are doubtful; see the notes after them.", "substrate": {"formula": "CrN", "space_group": "Fm-3m", "lattice_lengths_A": [4.15, 4.15, 4.15], "face": "(100)", "cells_in_the_ending": 1, "outer_planes_before_relaxing": "Cr₂N₂, Cr₂N₂ at 2.1 Å", "on_the_relaxed_bare_face": "each element's outermost atom lies at a depth of 0.0 Å for N and 0.1 Å for Cr", "space_group_note": "The group is that without the spins. The cell was relaxed in a magnetic order of lower symmetry.", "hse06_gap_eV": 1.62, "r2scan_rvv10_gap_without_spin_orbit_coupling_eV": 0.29, "spin_orbit_coupling_included": false, "bare_ionisation_energy_eV": 4.92, "bare_electron_affinity_eV": 3.3}, "film": {"formula": "GeTe", "space_group": "Fm-3m", "lattice_lengths_A": [5.945, 5.945, 5.945], "face": "(100)", "cells_in_the_ending": 1, "outer_planes_before_relaxing": "GeTe, GeTe at 3.0 Å", "on_the_relaxed_bare_face": "each element's outermost atom lies at a depth of 0.0 Å for Te and 0.2 Å for Ge", "note": "The lattice lengths are the unstrained crystal's, and the bare levels the strained film's.", "hse06_gap_eV": 0.28, "r2scan_rvv10_gap_without_spin_orbit_coupling_eV": 0.12, "spin_orbit_coupling_included": true, "bare_ionisation_energy_eV": 4.29, "bare_electron_affinity_eV": 4.0}, "fit": "2 cells of GeTe(100) on 2 of CrN(100), with [010] along [01-1], in 34.4 Å² and 120 atoms; the film is strained by +0.4% and −3.0% in the plane and +0.1% along its normal", "values": {"valence_offset_eV": 0.66, "conduction_offset_eV": -0.68, "work_of_separation_J_per_m2": 1.03, "shortest_distance_across_A": 2.8, "interface_dipole_eV": 0.02, "alignment": "straddling (type I), with the lower conduction edge in GeTe and the higher valence edge in GeTe"}, "standard_errors": {"valence_offset_eV": 0.2, "conduction_offset_eV": 0.2, "interface_dipole_eV": 0.2}, "definitions": {"valence_offset_eV": "The film's valence edge less the substrate's.", "conduction_offset_eV": "The film's conduction edge less the substrate's.", "work_of_separation_J_per_m2": "The energy to part the interface into two relaxed slabs, with the film still strained.", "shortest_distance_across_A": "The shortest distance between an atom of the substrate and one of the film.", "interface_dipole_eV": "How far joining raises the film's levels against the substrate's, from where a common vacuum level puts them.", "standard_errors": "Rough allowances for tied endings, a field in a slab, charge in r²SCAN's bands or a semimetal's gap on the k-mesh. They aren't statistical, and leave out the method's own error."}, "search": ["the learned potential PET-MAD, with D3's dispersion, relaxed 32 placings, and has a work of separation of 0.71 J/m² for this one", "CrN ends, before relaxing and in one cell of its face, in Cr₂N₂, Cr₂N₂ at 2.1 Å", "GeTe ends, before relaxing and in one cell of its face, in GeTe, GeTe at 3.0 Å", "the potential has no spin, and was given Al in place of Cr", "in the search, magnetic CrN kept its bulk's structure throughout"], "other_endings": [], "bonding": "shortest distance across 2.80 Å (Ge–Cr, the film's atom first); contacts within 1.17 times their covalent radii and 0.7 Å of both atoms' shortest: Ge–Cr 5.8 per nm² at 2.80 Å, Te–Cr 5.8 per nm² at 2.86 Å", "magnetism": ["bulk CrN is antiferromagnetic, with 2.8 µB on Cr, which came lowest from 3 collinear starts in VASP's r²SCAN before it was relaxed, by 23 meV for each magnetic atom; longer and non-collinear orders weren't tried, and the real crystal's may differ", "in our DFT code's spheres, which differ from VASP's, its magnetic atoms nearest the interface have 2.3 to 2.4 µB on Cr, against 2.3 µB on Cr at the bare face; inside the slab they have 2.4 µB on Cr", "CrN's cells are counted as magnetic ones, and its slab's moments needn't cancel", "with spins started as in the bulk, the joined cell has 0.0 µB, and its parts 0.0"], "moments_of_the_structures_atoms_bohr_magnetons": [2.42, -0.0, -2.42, 0.0, 2.35, 0.04, -2.35, -0.04, 2.37, -0.0, -2.37, 0.0, 2.36, -0.0, -2.36, 0.0, 2.36, 0.0, -2.36, -0.0, 2.36, 0.0, -2.36, -0.0, 2.36, 0.0, -2.37, -0.0, 2.35, 0.0, -2.35, -0.0, 2.36, 0.0, -2.36, -0.01, 2.28, -0.01, -2.28, 0.02, 2.32, -0.0, -2.35, -0.02, 2.42, -0.0, -2.42, 0.0, 2.35, 0.04, -2.35, -0.04, 2.37, -0.0, -2.37, 0.0, 2.36, -0.0, -2.36, 0.0, 2.36, 0.0, -2.36, -0.0, 2.36, 0.0, -2.36, -0.0, 2.37, 0.0, -2.36, -0.0, 2.35, 0.0, -2.35, -0.0, 2.36, 0.01, -2.36, -0.0, 2.28, -0.02, -2.28, 0.01, 2.35, 0.02, -2.32, 0.0, -0.0, 0.0, 0.0, -0.0, 0.0, -0.0, -0.0, -0.0, 0.0, -0.0, -0.01, 0.0, 0.0, 0.0, -0.02, 0.01, 0.0, -0.0, -0.0, 0.0, -0.0, 0.0, 0.0, 0.0, -0.0, 0.0, 0.01, -0.0, -0.0, -0.0, 0.02, -0.01], "structure": {"cell_A": [[0.0, 5.765, 0.0], [-5.971, 0.0, 0.0], [0.0, 0.0, 57.6]], "symbols": "Cr N Cr N Cr N Cr N Cr N Cr N Cr N Cr N Cr N Cr N Cr N Cr N Cr N Cr N Cr N Cr N Cr N Cr N Cr N Cr N Cr N Cr N Cr N Cr N Cr N Cr N Cr N Cr N Cr N Cr N Cr N Cr N Cr N Cr N Cr N Cr N Cr N Cr N Cr N Cr N Cr N Cr N Cr N Cr N Ge Te Ge Te Ge Te Ge Te Ge Te Ge Te Ge Te Ge Te Ge Te Ge Te Ge Te Ge Te Ge Te Ge Te Ge Te Ge Te", "substrate_atoms": 88, "positions_from_the_learned_potential_A": [[-0.0, 1.84, 6.54], [-1.49, 3.28, 6.54], [-0.0, 4.72, 6.54], [-1.49, 0.4, 6.54], [-1.49, 3.38, 8.61], [-0.0, 4.83, 8.61], [-1.49, 0.5, 8.61], [-0.0, 1.94, 8.61], [-0.0, 4.93, 10.68], [-1.49, 0.61, 10.68], [-0.0, 2.05, 10.68], [-1.49, 3.49, 10.68], [-1.49, 0.71, 12.75], [-0.0, 2.15, 12.75], [-1.49, 3.59, 12.75], [-0.0, 5.03, 12.75], [-0.0, 2.26, 14.83], [-1.49, 3.7, 14.83], [-0.0, 5.14, 14.83], [-1.49, 0.82, 14.83], [-1.49, 3.8, 16.9], [-0.0, 5.24, 16.9], [-1.49, 0.92, 16.9], [-0.0, 2.36, 16.9], [-0.0, 5.35, 18.97], [-1.49, 1.02, 18.97], [-0.0, 2.47, 18.97], [-1.49, 3.91, 18.97], [-1.49, 1.13, 21.04], [-0.0, 2.57, 21.04], [-1.49, 4.01, 21.04], [-0.0, 5.45, 21.04], [-0.0, 2.67, 23.12], [-1.49, 4.12, 23.12], [-0.0, 5.56, 23.12], [-1.49, 1.23, 23.12], [-1.49, 4.22, 25.19], [0.0, 5.66, 25.19], [-1.49, 1.34, 25.19], [-0.0, 2.78, 25.19], [-2.99, -0.0, 27.26], [-1.49, 1.44, 27.26], [-2.99, 2.88, 27.26], [-1.49, 4.32, 27.26], [-2.99, 1.84, 6.54], [-4.48, 3.28, 6.54], [-2.99, 4.72, 6.54], [-4.48, 0.4, 6.54], [-4.48, 3.38, 8.61], [-2.99, 4.83, 8.61], [-4.48, 0.5, 8.61], [-2.99, 1.94, 8.61], [-2.99, 4.93, 10.68], [-4.48, 0.61, 10.68], [-2.99, 2.05, 10.68], [-4.48, 3.49, 10.68], [-4.48, 0.71, 12.75], [-2.99, 2.15, 12.75], [-4.48, 3.59, 12.75], [-2.99, 5.03, 12.75], [-2.99, 2.26, 14.83], [-4.48, 3.7, 14.83], [-2.99, 5.14, 14.83], [-4.48, 0.82, 14.83], [-4.48, 3.8, 16.9], [-2.99, 5.24, 16.9], [-4.48, 0.92, 16.9], [-2.99, 2.36, 16.9], [-2.99, 5.35, 18.97], [-4.48, 1.02, 18.97], [-2.99, 2.47, 18.97], [-4.48, 3.91, 18.97], [-4.48, 1.13, 21.04], [-2.99, 2.57, 21.04], [-4.48, 4.01, 21.04], [-2.99, 5.45, 21.04], [-2.99, 2.67, 23.12], [-4.48, 4.12, 23.12], [-2.99, 5.56, 23.12], [-4.48, 1.23, 23.12], [-4.48, 4.22, 25.19], [-2.99, 5.66, 25.19], [-4.48, 1.34, 25.19], [-2.99, 2.78, 25.19], [0.0, 0.0, 27.26], [-4.48, 1.44, 27.26], [0.0, 2.88, 27.26], [-4.48, 4.32, 27.26], [-3.24, 2.87, 50.86], [-5.96, 2.8, 51.06], [-0.19, 2.85, 48.2], [-3.0, 2.81, 48.08], [-3.09, 2.83, 45.08], [-0.11, 2.83, 45.08], [-0.11, 2.83, 42.1], [-3.09, 2.83, 42.1], [-3.09, 2.83, 39.13], [-0.11, 2.83, 39.13], [-0.11, 2.83, 36.15], [-3.09, 2.83, 36.15], [-3.17, 2.82, 33.13], [-0.01, 2.85, 33.07], [-0.25, 2.8, 30.27], [-2.98, 2.86, 30.31], [-0.25, 5.75, 50.86], [-2.98, 5.68, 51.06], [-3.17, 5.73, 48.2], [-0.02, 5.69, 48.08], [-0.11, 5.71, 45.08], [-3.09, 5.71, 45.08], [-3.09, 5.71, 42.1], [-0.11, 5.71, 42.1], [-0.11, 5.71, 39.13], [-3.09, 5.71, 39.13], [-3.09, 5.71, 36.15], [-0.11, 5.71, 36.15], [-0.18, 5.7, 33.13], [-2.99, 5.74, 33.07], [-3.23, 5.66, 30.27], [-5.96, 5.74, 30.31]], "relaxed_positions_A": [[0.0, 1.84, 6.54], [-1.49, 3.28, 6.54], [0.0, 4.72, 6.54], [-1.49, 0.4, 6.54], [-1.49, 3.38, 8.61], [0.0, 4.83, 8.61], [-1.49, 0.5, 8.61], [0.0, 1.94, 8.61], [0.0, 4.93, 10.68], [-1.49, 0.61, 10.68], [0.0, 2.05, 10.68], [-1.49, 3.49, 10.68], [-1.49, 0.71, 12.75], [0.0, 2.15, 12.75], [-1.49, 3.59, 12.75], [0.0, 5.03, 12.75], [0.0, 2.26, 14.83], [-1.49, 3.7, 14.83], [0.0, 5.14, 14.83], [-1.49, 0.82, 14.83], [-1.49, 3.8, 16.9], [0.0, 5.24, 16.9], [-1.49, 0.92, 16.9], [0.0, 2.36, 16.9], [0.0, 5.35, 18.97], [-1.49, 1.02, 18.97], [0.0, 2.47, 18.97], [-1.49, 3.91, 18.97], [-1.49, 1.13, 21.04], [0.0, 2.57, 21.04], [-1.49, 4.01, 21.04], [0.0, 5.45, 21.04], [0.0, 2.67, 23.12], [-1.49, 4.11, 23.1], [0.0, 5.55, 23.13], [-1.49, 1.23, 23.1], [-1.49, 4.22, 25.2], [0.0, 5.66, 25.2], [-1.49, 1.34, 25.2], [0.0, 2.77, 25.21], [-2.97, -0.01, 27.24], [-1.49, 1.43, 27.22], [-2.99, 2.87, 27.26], [-1.49, 4.32, 27.22], [-2.99, 1.84, 6.54], [-4.48, 3.28, 6.54], [-2.99, 4.72, 6.54], [-4.48, 0.4, 6.54], [-4.48, 3.38, 8.61], [-2.99, 4.83, 8.61], [-4.48, 0.5, 8.61], [-2.99, 1.94, 8.61], [-2.99, 4.93, 10.68], [-4.48, 0.61, 10.68], [-2.99, 2.05, 10.68], [-4.48, 3.49, 10.68], [-4.48, 0.71, 12.75], [-2.99, 2.15, 12.75], [-4.48, 3.59, 12.75], [-2.99, 5.03, 12.75], [-2.99, 2.26, 14.83], [-4.48, 3.7, 14.83], [-2.99, 5.14, 14.83], [-4.48, 0.82, 14.83], [-4.48, 3.8, 16.9], [-2.99, 5.24, 16.9], [-4.48, 0.92, 16.9], [-2.99, 2.36, 16.9], [-2.99, 5.35, 18.97], [-4.48, 1.02, 18.97], [-2.99, 2.47, 18.97], [-4.48, 3.91, 18.97], [-4.48, 1.13, 21.04], [-2.99, 2.57, 21.04], [-4.48, 4.01, 21.04], [-2.99, 5.45, 21.04], [-2.98, 2.67, 23.13], [-4.48, 4.11, 23.1], [-2.98, 5.55, 23.12], [-4.48, 1.23, 23.1], [-4.47, 4.22, 25.2], [-2.98, 5.65, 25.21], [-4.48, 1.33, 25.2], [-2.98, 2.77, 25.2], [-0.0, -0.01, 27.26], [-4.48, 1.44, 27.22], [0.02, 2.87, 27.24], [-4.47, 4.32, 27.22], [-3.16, 2.9, 50.68], [-5.88, 2.82, 50.89], [-0.11, 2.87, 48.02], [-2.93, 2.83, 47.91], [-3.01, 2.86, 44.9], [-0.03, 2.86, 44.9], [-0.03, 2.86, 41.93], [-3.01, 2.86, 41.93], [-3.01, 2.86, 38.95], [-0.03, 2.86, 38.95], [-0.03, 2.86, 35.97], [-3.01, 2.86, 35.97], [-3.19, 2.83, 33.01], [-0.01, 2.85, 32.94], [-0.3, 2.82, 30.01], [-2.99, 2.85, 30.12], [-0.18, 5.78, 50.68], [-2.9, 5.7, 50.89], [-3.1, 5.75, 48.02], [0.06, 5.71, 47.91], [-0.03, 5.74, 44.9], [-3.01, 5.74, 44.9], [-3.01, 5.74, 41.93], [-0.03, 5.74, 41.93], [-0.03, 5.74, 38.95], [-3.01, 5.74, 38.95], [-3.01, 5.74, 35.97], [-0.03, 5.74, 35.97], [-0.21, 5.72, 33.01], [-2.99, 5.74, 32.94], [-3.29, 5.69, 30.01], [-5.98, 5.74, 30.12]], "largest_force_eV_per_A": 0.063}, "notes_on_the_results": {"warnings": ["In r²SCAN's narrower gaps the two crystals' bands overlap, so charge that passes between them may make the offsets too small."]}, "run_times": ["structure search with the learned potential PET-MAD and D3 (120 atoms): 154 s on 16 vCPUs (AMD EPYC).", "r²SCAN+rVV10 potentials and edges of a bulk crystal in our DFT code, 2 runs (2 to 4 atoms): 3 to 5 s each on 16 vCPUs (AMD EPYC).", "HSE06 band edges of a bulk crystal in our DFT code, 2 runs (2 to 4 atoms): 5 to 26 s each on 16 vCPUs (AMD EPYC, Intel Xeon).", "r²SCAN+rVV10 relaxation of a slab in our DFT code, 3 runs (32 to 120 atoms): 61 to 3,359 s each on 16 vCPUs (AMD EPYC, Intel Xeon).", "r²SCAN+rVV10 single point of a slab in our DFT code, 3 runs (32 to 120 atoms): 19 to 528 s each on 16 vCPUs (AMD EPYC, Intel Xeon)."]}